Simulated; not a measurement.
{"formula": "Ra2HfSe2S2", "space_group": "I4/mmm", "property": "band gap", "method": {"name": "HSE06, without phonons or spin–orbit coupling, but for the values that name the coupling", "program": "dft", "known_error": "In our tests on 150 semiconductors to which it gave 1 to 4 eV, HSE06 missed the measured gap by 0.3 eV on average, and was up to about 1 eV too narrow in ionic ones."}, "notes": ["The change that spin–orbit coupling makes to the gap is from HSE06 made self-consistent with it.", "In our tests on 16 gaps under 4 eV, HSE06 with the coupling was 0.2 eV narrower than measured on average, and it can be 1 eV narrower in an ionic crystal.", "The remaining notes are on the crystal's structure and ground state.", "Nearly all the compounds of Ra from which the hull is built are copies of like elements' compounds, so a missing competing phase is likelier than usual."], "values": {"band_gap_eV": 1.49, "gap_type": "direct", "valence_top_at": "Γ", "conduction_bottom_at": "Γ", "least_direct_gap_eV": 1.49, "band_gap_with_spin_orbit_eV": 1.34, "least_direct_gap_with_spin_orbit_eV": 1.34}, "structure": {"cell": {"a": 4.986, "c": 16.723}, "sites": [["Ra", "4e", 0, 0, 0.3606], ["Hf", "2a", 0, 0, 0], ["Se", "4e", 0, 0, 0.1614], ["S", "4c", 0, 0.5, 0]], "relaxed_in": "r²SCAN+rVV10", "starting_structure": "a guess, made by putting other elements into another crystal's structure, with its cell estimated from like compounds, by learned potentials and a fit to DFT's volumes"}, "ground_state": {"method": "r²SCAN+rVV10", "program": "dft", "energy_above_hull_meV_per_atom": 0, "band_gap_eV": 1.05, "band_gap_with_spin_orbit_eV": 0.91, "magnetic_order": "none"}, "run_times": {"this_property": ["HSE06 single point with band energies (7 atoms, 64 k-points, bands at 3 k-points): 22 s on 16 vCPUs (Intel Xeon).", "HSE06 single point (7 atoms, 25 k-points): 11 s on 16 vCPUs (Intel Xeon).", "HSE06+SOC single point (7 atoms, 25 k-points): 64 s on 32 vCPUs (AMD EPYC).", "Together these used 43 vCPU-minutes."]}}